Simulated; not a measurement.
{"material": "amorphous La₆₄Si₃₆ oxynitride with 13% N", "family": "silicate, aluminate and oxynitride glasses", "design": {"Al": 0, "Mg": 0, "Sr": 0, "La": 64, "Y": 0, "Sc": 0, "Ta": 0, "Ti": 0, "nitrogen": 13}, "nominal_atomic_percent": {"La": 24.83, "Si": 13.97, "O": 53.25, "N": 7.96}, "method": "One small cell of this glass, which a learned potential quenched from the melt. r²SCAN in the DFT code relaxed the atoms without spin, in a cell whose volume the potential had set, and HSE06 was run on the result. A gap lies between a cell's highest filled and lowest empty levels at Γ, so tail and defect states count. The formation energy is from the elements' crystals and O₂ and N₂ molecules, with no correction. The quench is many orders of magnitude faster than any real melt's, and the glass has no hydrogen or pores, so a deposited film may be denser or lighter. This composition may crystallise, unmix or lose nitrogen when it is really melted.", "check_against_measurements": "None of these values has been checked against measurements.", "atoms_in_the_cell": {"La": 21, "N": 7, "O": 43, "Si": 11}, "shows_crystalline_order": false, "formation_energy_ev_per_atom": -3.193, "r2scan_gap_ev": 3.368, "hse06_gap_ev": 4.303, "relaxation": {"converged": true, "steps": 8, "energy_change_ev": -0.167, "largest_force_left_ev_per_angstrom": 0.053}, "structure_from_the_learned_potential": {"cubic_cell_side_angstrom": 10.795, "positions_angstrom": {"La": [[5.548, 2.5, 5.751], [0.018, 7.094, 4.438], [2.201, 0.713, 4.012], [1.924, 6.376, 9.888], [10.022, 0.469, 1.501], [3.846, 9.181, 0.765], [7.452, 6.729, 5.966], [9.416, 4.504, 0.971], [9.393, 1.849, 8.954], [9.329, 8.876, 8.56], [9.413, 3.219, 4.525], [2.12, 4.639, 2.941], [6.68, 1.711, 2.348], [8.304, 10.306, 5.173], [7.739, 8.309, 2.237], [3.774, 7.441, 4.994], [2.127, 2.288, 10.767], [5.45, 9.444, 7.659], [5.721, 1.901, 9.33], [5.087, 4.982, 0.395], [1.868, 4.119, 6.634]], "N": [[1.492, 8.763, 0.177], [4.559, 0.935, 7.407], [1.771, 0.329, 6.788], [8.377, 5.435, 7.917], [10.568, 10.755, 9.883], [5.692, 4.755, 8.765], [2.71, 0.015, 9.49]], "O": [[0.377, 5.249, 8.359], [5.569, 10.132, 10.147], [4.743, 0.938, 3.898], [5.769, 9.894, 2.275], [3.336, 8.855, 6.874], [4.151, 7.102, 0.063], [2.576, 2.493, 8.384], [10.278, 5.003, 5.899], [1.523, 1.084, 1.911], [10.218, 8.712, 2.115], [7.763, 3.683, 10.028], [8.811, 2.616, 2.296], [8.602, 7.974, 4.367], [1.201, 8.841, 5.456], [10.599, 6.665, 0.394], [2.13, 5.905, 4.915], [7.444, 1.723, 4.765], [7.597, 0.878, 0.326], [10.654, 0.88, 4.786], [2.21, 2.926, 4.552], [7.481, 4.727, 4.395], [5.268, 6.904, 6.987], [10.651, 4.731, 3.04], [7.244, 5.726, 1.837], [7.271, 2.888, 7.64], [5.809, 6.69, 3.825], [7.959, 8.987, 10.7], [3.567, 9.402, 3.482], [5.784, 9.51, 5.015], [4.501, 4.519, 6.245], [9.822, 10.754, 7.065], [7.568, 8.788, 7.021], [8.279, 10.54, 2.871], [1.114, 8.923, 8.301], [5.377, 4.149, 2.823], [3.178, 5.671, 8.101], [10.691, 2.42, 6.921], [2.636, 4.583, 0.559], [1.53, 7.137, 2.387], [7.577, 0.044, 8.773], [10.622, 2.811, 10.726], [4.761, 2.552, 0.405], [9.97, 7.255, 6.918]], "Si": [[2.953, 0.929, 8.01], [0.175, 0.906, 6.406], [6.463, 5.296, 3.246], [7.329, 4.307, 8.544], [1.241, 9.935, 9.735], [4.705, 5.459, 7.585], [7.184, 10.337, 10.292], [5.031, 10.12, 3.718], [9.95, 5.673, 7.381], [1.81, 9.374, 6.847], [0.535, 7.864, 1.286]]}}, "structure_relaxed_by_dft": {"cubic_cell_side_angstrom": 10.795, "positions_angstrom": {"La": [[5.424, 2.511, 5.629], [0.016, 7.026, 4.448], [2.246, 0.679, 4.043], [1.898, 6.392, 9.934], [10.054, 0.578, 1.5], [3.855, 9.204, 0.731], [7.41, 6.746, 5.938], [9.407, 4.515, 0.957], [9.38, 1.862, 8.95], [9.327, 8.894, 8.534], [9.357, 3.221, 4.566], [2.121, 4.547, 2.965], [6.675, 1.682, 2.329], [8.289, 10.303, 5.128], [7.84, 8.316, 2.159], [3.745, 7.415, 5.008], [2.151, 2.329, 10.754], [5.44, 9.433, 7.677], [5.647, 1.943, 9.281], [5.077, 5.004, 0.422], [1.896, 4.131, 6.68]], "N": [[1.514, 8.751, 0.179], [4.55, 0.902, 7.349], [1.751, 0.301, 6.774], [8.364, 5.436, 7.881], [10.585, 10.764, 9.913], [5.695, 4.824, 8.852], [2.717, 0.002, 9.461]], "O": [[0.358, 5.293, 8.396], [5.583, 10.22, 10.127], [4.769, 0.852, 3.806], [5.783, 9.748, 2.254], [3.314, 8.832, 6.903], [4.118, 7.133, 0.031], [2.619, 2.472, 8.372], [10.333, 4.98, 5.923], [1.543, 1.261, 1.982], [10.295, 8.834, 2.152], [7.799, 3.682, 9.997], [8.777, 2.657, 2.318], [8.593, 7.964, 4.307], [1.199, 8.794, 5.461], [10.524, 6.722, 0.507], [2.136, 5.845, 4.911], [7.406, 1.719, 4.748], [7.636, 0.898, 0.289], [10.664, 0.917, 4.775], [2.497, 2.872, 4.681], [7.534, 4.773, 4.409], [5.267, 6.939, 7.038], [10.675, 4.681, 3.077], [7.211, 5.728, 1.856], [7.164, 2.943, 7.602], [5.699, 6.558, 3.86], [7.934, 8.992, 10.623], [3.559, 9.358, 3.483], [5.791, 9.442, 4.985], [4.543, 4.54, 6.327], [9.795, 10.759, 7.023], [7.565, 8.813, 6.986], [8.267, 10.558, 2.833], [1.076, 8.91, 8.298], [5.475, 4.012, 2.875], [3.17, 5.693, 8.131], [10.73, 2.405, 6.949], [2.612, 4.621, 0.584], [1.533, 7.127, 2.411], [7.589, 0.054, 8.727], [10.594, 2.795, 10.762], [4.687, 2.607, 0.371], [9.946, 7.248, 6.886]], "Si": [[2.952, 0.903, 7.972], [0.165, 0.902, 6.396], [6.473, 5.242, 3.264], [7.309, 4.328, 8.541], [1.247, 9.93, 9.739], [4.711, 5.502, 7.647], [7.202, 10.375, 10.245], [5.041, 10.03, 3.679], [9.948, 5.68, 7.38], [1.79, 9.345, 6.851], [0.553, 7.904, 1.338]]}}, "run_times": ["a learned potential's quench at 7 K/ps in LAMMPS, 4 melts to a run, 4 runs (402 atoms): 2,241 to 2,268 s each on 4 vCPUs (Intel Xeon).", "a learned potential's quench of 6 small cells in LAMMPS (80 atoms): 221 s on 4 vCPUs (AMD EPYC).", "r²SCAN relaxation, 6 runs (80 to 82 atoms): 41 to 61 s each on 16 vCPUs (AMD EPYC).", "r²SCAN single point, 6 runs (80 to 82 atoms): 7 to 18 s each on 16 vCPUs (AMD EPYC, Intel Xeon).", "HSE06 single point, 6 runs (80 to 82 atoms): 15 to 43 s each on 16 vCPUs (AMD EPYC, Intel Xeon)."]}